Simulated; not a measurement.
{"solid": "Ti2P", "about": "A crystal that was tested as a rival to conductors in their atomic layer deposition. It may be unstable, or no solid at these temperatures. It was relaxed from a database's structure, with no shaking. No other forms were searched, so this needn't be the lowest or the usual one.", "method": "Plane-wave PAW DFT, with no Hubbard U or spin–orbit coupling. rev-vdW-DF2 made the structures, and the other functionals are single points on those. Each energy had a search for lower electronic states, and is extrapolated to no smearing. optB88-vdW is close kin to rev-vdW-DF2, so their agreement shows little, and RPBE has no dispersion, which leaves layered and molecular crystals strained or unbound. Every functional's thermal terms come from rev-vdW-DF2's harmonic phonons (by phonopy), at a fixed volume, with no electronic, magnetic or configurational entropy. Melting, sublimation and other changes of phase are ignored.", "lab_check": "This sort of solid hasn't been checked against measurements here.", "formation_in_eV_an_atom": {"from": "solid Ti and black phosphorus", "static_energy": {"rev-vdW-DF2": -1.103, "r²SCAN+rVV10": -1.188, "optB88-vdW": -1.071, "RPBE": -1.052}, "agreement_on_that": "The methods agree on the sign, and range over 0.14 eV an atom, or 12% of their mean.", "enthalpy_at_298_K": {"rev-vdW-DF2": -1.101, "r²SCAN+rVV10": -1.186, "optB88-vdW": -1.068, "RPBE": -1.05}, "free_energy_at_200_°C": {"rev-vdW-DF2": -1.08, "r²SCAN+rVV10": -1.165, "optB88-vdW": -1.047, "RPBE": -1.028}, "free_energy_at_300_°C": {"rev-vdW-DF2": -1.075, "r²SCAN+rVV10": -1.16, "optB88-vdW": -1.042, "RPBE": -1.024}, "free_energy_at_400_°C": {"rev-vdW-DF2": -1.07, "r²SCAN+rVV10": -1.155, "optB88-vdW": -1.037, "RPBE": -1.019}}, "in_rev-vdW-DF2": {"space_group": "P-62m (189)", "volume_in_Å³_an_atom": 14.63, "shortest_distances_in_Å": {"P–Ti": 2.422, "Ti–Ti": 2.828}, "structure": {"cell": {"a_Å": 6.597, "b_Å": 6.597, "c_Å": 3.493, "alpha": 90.0, "beta": 90.0, "gamma": 120.0}, "fractional_positions": "Ti 0.2544 0.2544 0.5000; Ti 0.0000 0.7456 0.5000; Ti 0.7456 0.0000 0.5000; Ti 0.0000 0.4083 0.0000; Ti 0.4083 0.0000 0.0000; Ti 0.5917 0.5917 0.0000; P 0.0000 0.0000 0.0000; P 0.3333 0.6667 0.5000; P 0.6667 0.3333 0.5000"}, "phonons": {"atoms_in_the_supercell": 54, "highest_in_cm⁻¹_with_no_LO–TO_splitting": 511, "zero_point_energy_in_eV_an_atom": 0.047, "entropy_at_298_K_in_J/K_a_mole_of_formula_units": 71.5}}, "run_times": ["rev-vdW-DF2 relaxation of a crystal (9 atoms): 11 s on 16 vCPUs (AMD EPYC).", "rev-vdW-DF2 single point, with a search for lower electronic states (9 atoms): 17 s on 16 vCPUs (AMD EPYC).", "r²SCAN+rVV10 single point, with a search for lower electronic states (9 atoms): 52 s on 16 vCPUs (AMD EPYC).", "optB88-vdW single point, with a search for lower electronic states (9 atoms): 19 s on 16 vCPUs (AMD EPYC).", "RPBE single point, with a search for lower electronic states (9 atoms): 14 s on 16 vCPUs (AMD EPYC).", "rev-vdW-DF2 forces for phonopy's finite displacements, in the DFT code (54 atoms): 185 s on 16 vCPUs (AMD EPYC)."]}